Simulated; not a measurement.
{"property": "wetting of a surface by a metal: the energies of its first pseudomorphic layers", "metal": "Ru", "substrate": "Cu(111)", "series": ["Whole layers on Cu(111), by the metal", "Whole layers of Ru, by the substrate"], "slab": "The slab was cut from the bulk crystal, and its lowest 2 atoms are held. Its cell has 8 atoms.", "method": "Plane-wave PAW DFT, with a dipole correction, a 19×19 k-mesh and 0.15 eV of Gaussian smearing, from which the energies are extrapolated to none. r²SCAN+rVV10 (cutoff 450 eV) chose the structures. PBEsol (420 eV), rev-vdW-DF2 (420 eV) and RPBE (420 eV) relaxed those again wherever they give a value, with no wider search. Each of these has its own lattice constant. In the DFT code each final energy had a search for lower electronic states with collinear spins, which doesn't try every magnetic order. There is no spin–orbit, zero-point or thermal term, and no vibrations were calculated. The free atom is in each method's lowest state, which needn't be the real atom's.", "search": "Each layer has one atom in the face's smallest cell. It was relaxed from each deep hollow of the best stack so far. Each method then relaxed the best again from a shifted start with no symmetry, while the other places may be saddles. The buried layer began as the first, with its atom and the substrate's top one swapped. The face's smallest cell allows nothing with a longer period, such as a slightly denser or looser layer, a dislocation, a ripple, or an alloy or antiferromagnetic order within a layer, any of which could lie lower. The clean face is unreconstructed too, which favours wetting where the real one reconstructs.", "definitions": "A layer's energy is the best stack's with it less the best without it, for each atom, over the unstrained bulk metal. If the first is negative, a whole layer is lower than large islands on this bare surface, so the metal wets it in equilibrium. If it's positive, this pseudomorphic layer alone doesn't wet.", "known_errors": "This method missed our own mark against measurements. In r²SCAN+rVV10 the first layer's sign gave the observed growth in 29 of 35 pairs, and wrongly said 'wets' in 1 and 'does not wet' in 5, while guessing that metals alone are wetted gets 29. Most of the latter misses are cobalt's. Real growth needn't be in equilibrium, and no nitride or carbide was among those pairs. On twelve of their own faces, metals' layers, which should be zero, were within 0.04 eV of it (about 1% of their cohesive energies). The smallest cell can hold a layer that isn't stable. Growing a stack layer by layer can miss a lower one. ", "layers'_energies_over_the_bulk_metal_eV": {"layer 1": {"r²SCAN+rVV10": 0.94, "PBEsol": 0.94, "rev-vdW-DF2": 0.93, "RPBE": 0.86}, "layer 2": {"r²SCAN+rVV10": 0.29, "PBEsol": 0.23, "rev-vdW-DF2": 0.17, "RPBE": 0.06}, "layer 3": {"r²SCAN+rVV10": 0.38, "PBEsol": 0.34, "rev-vdW-DF2": 0.26, "RPBE": 0.17}}, "agreement_on_the_sign": {"layer 1": "all 4 methods agree", "layer 2": "all 4 methods agree", "layer 3": "all 4 methods agree"}, "first_layer's_change_of_the_surface_energy_J_per_m2": {"r²SCAN+rVV10": 2.73, "PBEsol": 2.73, "rev-vdW-DF2": 2.66, "RPBE": 2.36}, "first_layer's_binding_against_free_atoms_eV": {"r²SCAN+rVV10": 5.73, "PBEsol": 6.83, "rev-vdW-DF2": 6.23, "RPBE": 5.12}, "first_layer_buried_under_the_substrate's_top_layer_over_lying_on_it_eV": {"r²SCAN+rVV10": -0.06, "PBEsol": -0.09, "rev-vdW-DF2": -0.13, "RPBE": -0.13}, "free_atom's_unpaired_electrons": {"r²SCAN+rVV10": 4.0, "PBEsol": 4.0, "rev-vdW-DF2": 4.0, "RPBE": 4.0}, "bulk_metal_cohesive_energy_eV": {"r²SCAN+rVV10": 6.67, "PBEsol": 7.77, "rev-vdW-DF2": 7.16, "RPBE": 5.98}, "in_r²SCAN+rVV10": {"surface_cell_ang": [[2.518, 0.0], [1.259, 2.18]], "bulk_metal": "hcp, with a = 2.697 Å and c = 4.253 Å", "principal_strains_of_the_layers_percent": {"against its own hcp (0001)": [-6.6, -6.6]}, "clean_slab": {"work_function_eV": 4.95}, "with 1 layer": {"neighbours_beneath_from_the_first_layer_up": ["3 Cu at 2.62 Å, and straight above Cu at a depth of 6.30 Å"], "top_layer's_other_places_over_this_one_eV": {"3 Cu at 2.62 Å, and straight above Cu at a depth of 4.25 Å": 0.0}, "bader_charges_from_the_first_layer_up_e": [-0.06], "Hirshfeld_moments_from_the_first_layer_up_muB": [0.63], "top_layer's_d_band_centre_within_-10_to_8_eV_of_the_Fermi_level_eV": -1.65, "work_function_eV": 5.68, "atoms_ang": ["Cu 1.259 0.727 2.000", "Cu 2.518 1.454 4.056", "Cu 0.000 0.000 6.107", "Cu 1.259 0.727 8.165", "Cu 2.518 1.454 10.222", "Cu 0.000 0.000 12.282", "Cu 1.259 0.727 14.337", "Cu 2.518 1.454 16.402", "Ru 3.777 2.180 18.582"]}, "with 2 layers": {"neighbours_beneath_from_the_first_layer_up": ["3 Cu at 2.65 Å, and straight above Cu at a depth of 6.33 Å", "3 Ru at 2.60 Å, and straight above Cu at a depth of 4.36 Å"], "top_layer's_other_places_over_this_one_eV": {"3 Ru at 2.59 Å, and straight above Cu at a depth of 6.43 Å": 0.05}, "bader_charges_from_the_first_layer_up_e": [0.0, -0.03], "Hirshfeld_moments_from_the_first_layer_up_muB": [0.0, 0.0], "top_layer's_d_band_centre_within_-10_to_8_eV_of_the_Fermi_level_eV": -1.93, "work_function_eV": 5.17, "atoms_ang": ["Cu 1.259 0.727 2.000", "Cu 2.518 1.454 4.056", "Cu 0.001 0.000 6.107", "Cu 1.260 0.727 8.166", "Cu 2.520 1.454 10.222", "Cu 0.003 0.001 12.282", "Cu 1.262 0.728 14.341", "Cu 2.522 1.455 16.398", "Ru 3.782 2.182 18.612", "Ru 6.300 3.636 20.763"]}, "with 3 layers": {"neighbours_beneath_from_the_first_layer_up": ["3 Cu at 2.66 Å, and straight above Cu at a depth of 6.35 Å", "3 Ru at 2.59 Å, and straight above Cu at a depth of 4.38 Å", "3 Ru at 2.59 Å, and straight above Ru at a depth of 4.30 Å"], "top_layer's_other_places_over_this_one_eV": {"3 Ru at 2.63 Å, and straight above Cu at a depth of 8.66 Å": 0.05}, "bader_charges_from_the_first_layer_up_e": [-0.03, 0.07, -0.05], "Hirshfeld_moments_from_the_first_layer_up_muB": [0.0, 0.0, 0.0], "top_layer's_d_band_centre_within_-10_to_8_eV_of_the_Fermi_level_eV": -1.84, "work_function_eV": 5.38, "atoms_ang": ["Cu 1.259 0.727 2.000", "Cu 2.518 1.454 4.056", "Cu -0.002 0.002 6.107", "Cu 1.255 0.732 8.165", "Cu 2.512 1.460 10.221", "Cu -0.008 0.009 12.280", "Cu 1.249 0.737 14.337", "Cu 2.507 1.465 16.395", "Ru 3.766 2.192 18.627", "Ru 6.283 3.646 20.776", "Ru 7.542 4.372 22.924"]}, "with the buried layer": {"top_atoms_ang": ["Cu 0.000 0.000 12.278", "Cu 1.259 0.727 14.327", "Ru 2.518 1.454 16.534", "Cu 3.776 2.181 18.723"]}}, "run_times": ["r²SCAN+rVV10 relaxation of a bulk metal in the DFT code, 2 runs (1 to 2 atoms): 8 to 12 s each on 8 vCPUs (AMD EPYC).", "r²SCAN+rVV10 relaxation of a clean slab (8 atoms): 64 s on 16 vCPUs (AMD EPYC).", "r²SCAN+rVV10 relaxation of whole layers, with the search for lower states, in the DFT code, 8 runs (9 to 11 atoms): 244 to 783 s each on 8 vCPUs (AMD EPYC).", "r²SCAN+rVV10 relaxation of whole layers from a shifted start, with no symmetry, in the DFT code, 4 runs (9 to 11 atoms): 60 to 154 s each on 8 vCPUs (AMD EPYC).", "PBEsol relaxation of a bulk metal in the DFT code, 2 runs (1 to 2 atoms): 7 to 8 s each on 8 vCPUs (AMD EPYC).", "PBEsol relaxation of a clean slab (8 atoms): 4 s on 16 vCPUs (AMD EPYC).", "PBEsol relaxation of whole layers, with the search for lower states, in the DFT code, 4 runs (9 to 11 atoms): 88 to 111 s each on 8 vCPUs (AMD EPYC).", "PBEsol relaxation of whole layers from a shifted start, with no symmetry, in the DFT code, 4 runs (9 to 11 atoms): 29 to 121 s each on 8 vCPUs (AMD EPYC).", "rev-vdW-DF2 relaxation of a bulk metal in the DFT code, 2 runs (1 to 2 atoms): 8 to 9 s each on 8 vCPUs (AMD EPYC).", "rev-vdW-DF2 relaxation of a clean slab (8 atoms): 5 s on 16 vCPUs (AMD EPYC).", "rev-vdW-DF2 relaxation of whole layers, with the search for lower states, in the DFT code, 4 runs (9 to 11 atoms): 103 to 164 s each on 8 vCPUs (AMD EPYC).", "rev-vdW-DF2 relaxation of whole layers from a shifted start, with no symmetry, in the DFT code, 4 runs (9 to 11 atoms): 33 to 64 s each on 8 vCPUs (AMD EPYC).", "RPBE relaxation of a bulk metal in the DFT code, 2 runs (1 to 2 atoms): 6 to 8 s each on 8 vCPUs (AMD EPYC).", "RPBE relaxation of a clean slab (8 atoms): 4 s on 16 vCPUs (AMD EPYC).", "RPBE relaxation of whole layers, with the search for lower states, in the DFT code, 4 runs (9 to 11 atoms): 100 to 179 s each on 8 vCPUs (AMD EPYC).", "RPBE relaxation of whole layers from a shifted start, with no symmetry, in the DFT code, 4 runs (9 to 11 atoms): 29 to 97 s each on 8 vCPUs (AMD EPYC).", "r²SCAN+rVV10 single point of a clean slab, with the search for lower states, in the DFT code (8 atoms): 57 s on 16 vCPUs (AMD EPYC).", "r²SCAN+rVV10 states of a free atom in the DFT code (1 atoms): 40 s on 8 vCPUs (AMD EPYC).", "PBEsol single point of a clean slab, with the search for lower states, in the DFT code (8 atoms): 31 s on 16 vCPUs (AMD EPYC).", "PBEsol states of a free atom in the DFT code (1 atoms): 14 s on 8 vCPUs (AMD EPYC).", "rev-vdW-DF2 single point of a clean slab, with the search for lower states, in the DFT code (8 atoms): 34 s on 16 vCPUs (AMD EPYC).", "rev-vdW-DF2 states of a free atom in the DFT code (1 atoms): 24 s on 8 vCPUs (AMD EPYC).", "RPBE single point of a clean slab, with the search for lower states, in the DFT code (8 atoms): 32 s on 16 vCPUs (AMD EPYC).", "RPBE states of a free atom in the DFT code (1 atoms): 16 s on 8 vCPUs (AMD EPYC)."]}